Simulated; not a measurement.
{"material": "P-1 HfZrO₄(001) [baddeleyite (001)] on Fd-3m La₂Sn₂O₇(100)", "family": "junctions of semiconductors and insulators", "design": {"substrate": "La2Sn2O7", "film": "HfZrO4", "fit": 1}, "method": "One abrupt interface between two stoichiometric slabs in vacuum, at 0 K, with the film strained to the substrate. Indices are on the axes of each space group's standard setting. Each crystal was relaxed beforehand in r²SCAN+rVV10 in VASP. The learned potential PET-MAD ranked its faces and endings, and with D3 chose the arrangement, and but for magnetic metals and some other magnets set the film's thinning and inner displacements and each slab's far face, which DFT holds as they are. r²SCAN+rVV10 in our DFT code (PAW, 480 eV, dipole correction) relaxed up to 6 Å on each side of the interface, and the same atoms of each slab alone, for up to three pairs of endings. The values are those of the pair with the highest work of separation less the cost of its two cuts, which is the potential's less what the bare slabs gain in DFT. Band edges are those of the unstrained bulk crystals in HSE06, plus any spin–orbit shift from r²SCAN in VASP, lined up by the atoms' potentials in each slab's middle, and followed to the interface along any field there.", "check_against_measurements": {"summary": "The valence offsets were compared with published measurements on 103 pairs, whatever face was measured, and the conduction offsets on 40, many of them derived from measured gaps. They were 0.91 and 0.93 eV off (root mean square). Half of the valence offsets were within 0.38 eV, but 19 missed by over 1 eV, and the worst by 3.9 eV. Sorted afterwards, those with a face that is said to be made neutral by a partly filled plane, or with a warning of a field, did no better than predicting no change, and those with a gap of over 6 eV were about 1.2 eV off. The work and the dipole are unchecked. About a fifth of the library was added after this comparison: most of its magnets, ordered alloys and semimetals, every crystal of over 24 atoms, and those with Pr, Nd or a noble gas.", "properties": {"valence offset": {"bar": "missed, with a mean error in a change of 0.92 eV, against a bar of 0.35 and 1.76 for predicting no change", "least_change_taken_as_resolved": "0.95 eV"}, "conduction offset": {"bar": "missed, with a mean error in a change of 0.70 eV, against a bar of 0.35 and 1.42 for predicting no change", "least_change_taken_as_resolved": "0.95 eV"}}}, "known_limit": "Our DFT code often warns that a k-mesh, which is shifted off Γ, lacks the crystal's symmetry. For 107 bulk crystals with that warning, the HSE06 gaps were within 0.1 eV of VASP's. Its effect on the slabs is untested.", "warnings": ["HfZrO₄ is a small ordered cell, which stands for a crystal whose mixed atoms are usually disordered. Its gap and band edges may differ from a random one's by a few tenths of an eV.", "Nothing tests how far the two crystals would react in time, or whether this interface could be grown. Other faces, endings or oxygen contents can give very different values."], "caution": "Some of these results are doubtful; see the notes after them.", "substrate": {"formula": "La2Sn2O7", "space_group": "Fd-3m", "lattice_lengths_A": [10.705, 10.705, 10.705], "face": "(100)", "cells_in_the_ending": 1, "outer_planes_before_relaxing": "O₂, LaSn at 1.3 Å, O at 2.2 Å, O₃ at 2.7 Å (the cut goes through a plane of O₅, and leaves it partly filled, with O₂)", "on_the_relaxed_bare_face": "each element's outermost atom lies at a depth of 0.0 Å for O, 0.9 Å for La and 1.0 Å for Sn", "hse06_gap_eV": 4.44, "r2scan_rvv10_gap_without_spin_orbit_coupling_eV": 3.54, "spin_orbit_coupling_included": true, "bare_ionisation_energy_eV": 8.77, "bare_electron_affinity_eV": 4.33}, "film": {"formula": "HfZrO4", "space_group": "P-1", "lattice_lengths_A": [5.118, 5.194, 5.295], "face": "(001)", "cells_in_the_ending": 1, "outer_planes_before_relaxing": "O, ZrO at 0.8 Å, HfO at 1.6 Å, O₂ at 2.5 Å (the cut goes through a plane of O₂, and leaves it partly filled, with O)", "on_the_relaxed_bare_face": "each element's outermost atom lies at a depth of 0.0 Å for O, 0.8 Å for Zr and 1.1 Å for Hf", "note": "The lattice lengths are the unstrained crystal's, and the bare levels the strained film's.", "hse06_gap_eV": 5.37, "r2scan_rvv10_gap_without_spin_orbit_coupling_eV": 4.29, "spin_orbit_coupling_included": true, "bare_ionisation_energy_eV": 8.24, "bare_electron_affinity_eV": 2.87}, "fit": "2 cells of HfZrO₄(001) on 1 of La₂Sn₂O₇(100), with [110] along [011], in 57.3 Å² and 173 atoms; the film is strained by +4.6% and +3.0% in the plane and −3.0% along its normal", "values": {"valence_offset_eV": 0.8, "conduction_offset_eV": 1.72, "work_of_separation_J_per_m2": 1.8, "shortest_distance_across_A": 2.03, "interface_dipole_eV": 0.27, "alignment": "staggered (type II), with the lower conduction edge in La₂Sn₂O₇ and the higher valence edge in HfZrO₄"}, "standard_errors": {"valence_offset_eV": 0.07, "conduction_offset_eV": 0.07, "interface_dipole_eV": 0.09, "shortest_distance_across_A": 0.01}, "definitions": {"valence_offset_eV": "The film's valence edge less the substrate's.", "conduction_offset_eV": "The film's conduction edge less the substrate's.", "work_of_separation_J_per_m2": "The energy to part the interface into two relaxed slabs, with the film still strained.", "shortest_distance_across_A": "The shortest distance between an atom of the substrate and one of the film.", "interface_dipole_eV": "How far joining raises the film's levels against the substrate's, from where a common vacuum level puts them.", "standard_errors": "Rough allowances for tied endings, a field in a slab, charge in r²SCAN's bands or a semimetal's gap on the k-mesh. They aren't statistical, and leave out the method's own error."}, "search": ["the learned potential PET-MAD, with D3's dispersion, relaxed 128 placings of 6 pairs of endings, and has a work of separation of 1.84 J/m² for this one", "La₂Sn₂O₇ ends, before relaxing and in one cell of its face, in O₂, LaSn at 1.3 Å, O at 2.2 Å, O₃ at 2.7 Å (the cut goes through a plane of O₅, and leaves it partly filled, with O₂)", "HfZrO₄ ends, before relaxing and in one cell of its face, in O, ZrO at 0.8 Å, HfO at 1.6 Å, O₂ at 2.5 Å (the cut goes through a plane of O₂, and leaves it partly filled, with O)", "HfZrO₄'s indices are on its ordered cell's axes, and its (001) is the (001) face of its parent baddeleyite"], "other_endings": ["in the same DFT with HfZrO₄ ending in O, HfO at 0.8 Å, ZrO at 1.5 Å, O₂ at 2.5 Å (the cut goes through a plane of O₂, and leaves it partly filled, with O), which ranks 0.01 J/m² behind: valence offset +0.95 eV, conduction offset +1.87 eV, dipole +0.44 eV and work of separation 1.80 J/m², with a bare ionisation energy of 8.27 eV for HfZrO₄ and Hf–O nearest across (its joined cell's furthest atom, of O, moved 0.90 Å; less sure, for states deep in a bare slab's gap)", "in the same DFT with La₂Sn₂O₇ ending in O, LaSn at 1.3 Å, O at 2.2 Å, O₄ at 2.7 Å (the cut goes through a plane of O₅, and leaves it partly filled, with O) and HfZrO₄ ending in O, HfO at 0.8 Å, ZrO at 1.5 Å, O₂ at 2.5 Å (the cut goes through a plane of O₂, and leaves it partly filled, with O), which ranks 0.20 J/m² behind: valence offset −1.39 eV, conduction offset −0.46 eV, dipole −0.03 eV and work of separation 1.54 J/m², with a bare ionisation energy of 6.91 eV for La₂Sn₂O₇, a bare ionisation energy of 8.27 eV for HfZrO₄ and O–Sn nearest across (its joined cell's furthest atom, of O, moved 1.14 Å)", "another pair of endings ties with the first, in this ranking or in the potential's alone, so its values could have come first"], "bonding": "shortest distance across 2.03 Å (Zr–O, the film's atom first); contacts within 1.17 times their covalent radii and 0.7 Å of both atoms' shortest: Zr–O 3.5 per nm² at 2.03–2.12 Å, O–Sn 1.7 per nm² at 2.13 Å, O–La 3.5 per nm² at 2.40–2.56 Å, Hf–O 1.7 per nm² at 2.63 Å", "structure": {"cell_A": [[7.569, 0.0, 0.0], [0.0, 7.569, 0.0], [0.0, 0.0, 56.0]], "symbols": "O O La Sn O O O O O La La Sn Sn O O O O O O O La La Sn Sn O O O O O O O La La Sn Sn O O O O O O O La La Sn Sn O O O O O O O La La Sn Sn O O O O O O O La La Sn Sn O O O O O La Sn O O O O Zr Hf O O O O Hf Zr O O O O Zr Hf O O O O Hf Zr O O O O Zr Hf O O O O Hf Zr O O O O Zr Hf O O O O Hf Zr O O O O Zr Hf O O O O Hf Zr O O O O Zr Hf O O O O Hf Zr O O O O Zr Hf O O O O Hf Zr O O O O Zr Hf O O O O Hf Zr O O", "substrate_atoms": 77, "positions_from_the_learned_potential_A": [[5.46, 5.88, 7.28], [2.1, 5.89, 7.29], [7.56, 5.44, 8.13], [3.78, 5.92, 8.3], [3.78, 0.03, 9.48], [7.57, 7.16, 9.64], [2.34, 5.16, 9.77], [5.23, 5.17, 9.77], [0.0, 3.72, 10.23], [5.69, 7.43, 10.86], [1.87, 7.43, 10.86], [1.82, 3.87, 11.16], [5.74, 3.87, 11.16], [3.78, 3.66, 11.89], [3.78, 7.54, 12.36], [6.01, 5.38, 12.45], [1.55, 2.18, 12.25], [6.02, 2.19, 12.25], [1.56, 5.38, 12.45], [7.57, 0.01, 12.88], [3.78, 1.85, 13.66], [3.78, 5.71, 13.72], [7.57, 5.73, 13.75], [7.57, 1.87, 13.69], [0.0, 3.78, 14.56], [3.78, 3.78, 15.04], [1.55, 6.02, 15.04], [6.02, 1.55, 15.04], [1.55, 1.55, 15.04], [6.02, 6.02, 15.04], [3.78, 0.0, 15.52], [1.89, 3.78, 16.38], [5.68, 3.78, 16.38], [5.68, 0.0, 16.38], [1.89, 0.0, 16.38], [0.0, 7.57, 17.24], [7.57, 3.78, 17.72], [2.23, 1.55, 17.72], [5.34, 6.02, 17.72], [2.23, 6.02, 17.72], [5.34, 1.55, 17.72], [3.78, 3.78, 18.19], [0.0, 5.68, 19.05], [0.0, 1.89, 19.05], [3.78, 1.89, 19.05], [3.78, 5.68, 19.05], [3.78, 0.0, 19.91], [0.0, 7.57, 20.39], [5.34, 2.23, 20.39], [2.23, 5.34, 20.39], [5.34, 5.34, 20.39], [2.23, 2.23, 20.39], [0.0, 3.78, 20.87], [5.63, 0.01, 21.7], [1.93, 0.0, 21.76], [1.91, 3.78, 21.74], [5.63, 3.78, 21.68], [3.78, 3.78, 22.54], [3.81, 0.02, 23.04], [5.96, 5.35, 22.99], [1.62, 2.22, 23.18], [5.99, 2.23, 23.02], [1.58, 5.34, 23.16], [0.11, 7.56, 23.55], [3.95, 1.91, 24.59], [3.86, 5.62, 24.5], [7.46, 5.63, 24.27], [7.52, 1.95, 24.28], [0.11, 3.81, 25.14], [4.18, 3.81, 25.74], [6.31, 1.42, 25.74], [6.15, 6.08, 25.72], [3.81, 7.53, 25.9], [6.11, 3.87, 27.21], [5.4, 7.55, 27.14], [6.27, 6.11, 28.37], [5.24, 1.83, 27.91], [0.67, 1.22, 48.72], [0.45, 4.85, 48.39], [0.66, 6.97, 47.89], [0.58, 3.03, 47.65], [6.35, 6.96, 47.21], [6.21, 2.66, 46.86], [0.74, 0.68, 46.17], [0.61, 3.8, 45.66], [6.45, 0.35, 45.31], [6.21, 3.95, 45.0], [6.64, 6.0, 44.68], [5.87, 2.0, 44.09], [0.37, 0.43, 43.71], [7.12, 4.0, 43.03], [0.06, 6.05, 42.82], [7.4, 2.02, 42.39], [1.86, 2.53, 42.17], [5.47, 1.7, 41.44], [0.11, 0.06, 41.24], [7.5, 3.01, 40.5], [5.75, 7.31, 40.29], [5.52, 3.28, 39.86], [2.24, 1.55, 39.65], [5.2, 1.34, 38.91], [7.31, 7.37, 38.71], [6.47, 3.37, 37.96], [3.19, 1.64, 37.75], [6.75, 1.39, 37.32], [1.22, 1.9, 37.11], [4.82, 1.07, 36.37], [7.03, 7.0, 36.18], [6.85, 2.38, 35.44], [1.32, 2.89, 35.22], [4.87, 2.65, 34.8], [1.59, 0.92, 34.58], [4.54, 0.69, 33.88], [6.63, 6.72, 33.62], [5.81, 2.72, 32.95], [2.48, 0.99, 32.62], [6.02, 0.73, 32.3], [0.51, 1.24, 32.05], [0.32, 4.28, 31.36], [6.3, 6.33, 31.04], [6.12, 1.84, 30.5], [0.54, 2.18, 30.12], [4.29, 1.88, 29.7], [0.75, 0.32, 29.4], [0.34, 3.81, 28.83], [4.46, 5.0, 48.72], [4.24, 1.07, 48.39], [4.45, 3.18, 47.89], [4.36, 6.81, 47.65], [2.56, 3.17, 47.21], [2.43, 6.44, 46.86], [4.52, 4.46, 46.17], [4.39, 0.02, 45.66], [2.66, 4.13, 45.31], [2.43, 0.16, 45.0], [2.85, 2.21, 44.68], [2.09, 5.79, 44.09], [4.15, 4.21, 43.71], [3.34, 0.22, 43.03], [3.84, 2.26, 42.82], [3.61, 5.81, 42.39], [5.65, 6.32, 42.17], [1.68, 5.48, 41.44], [3.9, 3.85, 41.24], [3.71, 6.8, 40.5], [1.96, 3.52, 40.29], [1.74, 7.07, 39.86], [6.03, 5.33, 39.65], [1.41, 5.12, 38.91], [3.52, 3.58, 38.71], [2.69, 7.16, 37.96], [6.98, 5.42, 37.75], [2.97, 5.18, 37.32], [5.0, 5.69, 37.11], [1.04, 4.85, 36.37], [3.25, 3.22, 36.18], [3.07, 6.17, 35.44], [5.1, 6.68, 35.22], [1.09, 6.44, 34.8], [5.38, 4.7, 34.58], [0.76, 4.48, 33.87], [2.83, 2.93, 33.55], [2.03, 6.5, 32.9], [6.28, 4.77, 32.67], [2.24, 4.55, 32.2], [4.31, 4.95, 31.97], [4.12, 0.47, 31.37], [2.5, 2.51, 30.84], [2.34, 5.57, 30.32], [4.38, 5.83, 30.03], [0.33, 5.86, 29.74], [4.56, 4.0, 29.26], [4.06, 7.45, 28.84]], "relaxed_positions_A": [[5.46, 5.88, 7.28], [2.1, 5.89, 7.29], [7.56, 5.44, 8.13], [3.78, 5.92, 8.3], [3.78, 0.03, 9.48], [7.57, 7.16, 9.64], [2.34, 5.16, 9.77], [5.23, 5.17, 9.77], [0.0, 3.72, 10.23], [5.69, 7.43, 10.86], [1.87, 7.43, 10.86], [1.82, 3.87, 11.16], [5.74, 3.87, 11.16], [3.78, 3.66, 11.89], [3.78, 7.54, 12.36], [6.01, 5.38, 12.45], [1.55, 2.18, 12.25], [6.02, 2.19, 12.25], [1.56, 5.38, 12.45], [7.57, 0.01, 12.88], [3.78, 1.85, 13.66], [3.78, 5.71, 13.72], [7.57, 5.73, 13.75], [7.57, 1.87, 13.69], [0.0, 3.78, 14.56], [3.78, 3.78, 15.04], [1.55, 6.02, 15.04], [6.02, 1.55, 15.04], [1.55, 1.55, 15.04], [6.02, 6.02, 15.04], [3.78, 0.0, 15.52], [1.89, 3.78, 16.38], [5.68, 3.78, 16.38], [5.68, 0.0, 16.38], [1.89, 0.0, 16.38], [0.0, 7.57, 17.24], [7.57, 3.78, 17.72], [2.23, 1.55, 17.72], [5.34, 6.02, 17.72], [2.23, 6.02, 17.72], [5.34, 1.55, 17.72], [3.78, 3.78, 18.19], [0.0, 5.68, 19.05], [0.0, 1.89, 19.05], [3.78, 1.89, 19.05], [3.78, 5.68, 19.05], [3.78, 0.0, 19.91], [0.0, 7.57, 20.39], [5.34, 2.23, 20.39], [2.23, 5.34, 20.39], [5.34, 5.34, 20.39], [2.23, 2.23, 20.39], [0.0, 3.78, 20.87], [5.63, 0.01, 21.7], [1.93, 0.01, 21.77], [1.91, 3.79, 21.74], [5.63, 3.78, 21.68], [3.78, 3.78, 22.54], [3.82, 0.04, 23.05], [5.96, 5.35, 22.98], [1.62, 2.22, 23.17], [5.99, 2.23, 23.03], [1.57, 5.36, 23.14], [0.11, 7.56, 23.54], [3.95, 1.91, 24.62], [3.87, 5.63, 24.5], [7.45, 5.64, 24.26], [7.52, 1.95, 24.28], [0.11, 3.82, 25.11], [4.21, 3.82, 25.7], [6.41, 1.43, 25.8], [6.14, 6.08, 25.7], [3.84, 7.52, 25.89], [6.14, 3.87, 27.21], [5.43, 7.56, 27.14], [6.36, 6.12, 28.31], [5.08, 1.87, 27.81], [0.69, 1.23, 48.68], [0.46, 4.86, 48.36], [0.68, 6.98, 47.86], [0.59, 3.03, 47.62], [6.36, 6.97, 47.18], [6.23, 2.67, 46.82], [0.75, 0.69, 46.13], [0.62, 3.81, 45.63], [6.46, 0.36, 45.28], [6.22, 3.96, 44.97], [6.65, 6.0, 44.65], [5.88, 2.01, 44.05], [0.38, 0.44, 43.68], [7.13, 4.01, 42.99], [0.07, 6.06, 42.78], [7.41, 2.03, 42.35], [1.88, 2.54, 42.14], [5.48, 1.71, 41.4], [0.12, 0.07, 41.21], [7.51, 3.02, 40.47], [5.76, 7.32, 40.26], [5.53, 3.29, 39.83], [2.25, 1.55, 39.62], [5.21, 1.34, 38.87], [7.32, 7.38, 38.67], [6.49, 3.38, 37.93], [3.21, 1.64, 37.72], [6.76, 1.4, 37.29], [1.23, 1.91, 37.07], [4.84, 1.08, 36.34], [7.05, 7.01, 36.14], [6.87, 2.39, 35.4], [1.33, 2.9, 35.19], [4.89, 2.66, 34.76], [1.61, 0.92, 34.55], [4.55, 0.69, 33.84], [6.65, 6.74, 33.59], [5.83, 2.73, 32.9], [2.5, 0.99, 32.6], [6.04, 0.74, 32.27], [0.53, 1.26, 32.02], [0.34, 4.27, 31.33], [6.33, 6.33, 31.01], [6.14, 1.81, 30.43], [0.56, 2.17, 30.1], [4.29, 1.88, 29.68], [0.79, 0.33, 29.37], [0.37, 3.8, 28.8], [4.47, 5.01, 48.68], [4.25, 1.08, 48.36], [4.46, 3.19, 47.86], [4.38, 6.82, 47.62], [2.58, 3.18, 47.18], [2.44, 6.45, 46.82], [4.54, 4.47, 46.13], [4.41, 0.03, 45.63], [2.68, 4.14, 45.28], [2.44, 0.17, 44.97], [2.86, 2.22, 44.65], [2.1, 5.79, 44.05], [4.17, 4.22, 43.68], [3.35, 0.23, 42.99], [3.85, 2.27, 42.78], [3.62, 5.82, 42.35], [5.66, 6.33, 42.14], [1.7, 5.49, 41.4], [3.91, 3.85, 41.21], [3.73, 6.8, 40.47], [1.98, 3.53, 40.26], [1.75, 7.08, 39.83], [6.04, 5.34, 39.62], [1.43, 5.13, 38.87], [3.53, 3.59, 38.67], [2.7, 7.17, 37.93], [6.99, 5.43, 37.72], [2.98, 5.19, 37.29], [5.01, 5.7, 37.07], [1.05, 4.86, 36.34], [3.26, 3.22, 36.14], [3.08, 6.17, 35.4], [5.12, 6.69, 35.19], [1.1, 6.45, 34.76], [5.39, 4.71, 34.55], [0.77, 4.49, 33.83], [2.85, 2.94, 33.51], [2.03, 6.51, 32.86], [6.31, 4.77, 32.65], [2.26, 4.56, 32.19], [4.32, 4.97, 31.97], [4.14, 0.46, 31.34], [2.52, 2.51, 30.81], [2.36, 5.57, 30.3], [4.4, 5.83, 30.04], [0.36, 5.86, 29.71], [4.63, 4.02, 29.27], [4.12, 7.43, 28.82]], "largest_force_eV_per_A": 0.052}, "notes_on_the_results": {"warnings": ["Alone, the slab of La₂Sn₂O₇ has states deep in its gap, as a face that isn't fully reconstructed does. Its bare levels, the dipole and the work may therefore be far from a real surface's, and so may the line-up where the crystals hardly bond.", "In the slab of HfZrO₄, the elements' potentials have shifted from the bulk's by amounts that differ by 0.39 eV, and their mean places its edges.", "HfZrO₄'s bare levels, and so the dipole, are those of its partly filled plane, and may be far from a real surface's. So may the line-up, where the crystals hardly bond."]}, "run_times": ["structure search with the learned potential PET-MAD and D3 (173 atoms): 1,207 s on 16 vCPUs (AMD EPYC).", "r²SCAN+rVV10 potentials and edges of a bulk crystal in our DFT code, 2 runs (12 to 22 atoms): 6 to 7 s each on 16 vCPUs (AMD EPYC).", "HSE06 band edges of a bulk crystal in our DFT code (22 atoms): 20 s on 60 vCPUs (AMD EPYC).", "HSE06 band edges of a bulk crystal in our DFT code (12 atoms): 9 s on 16 vCPUs (AMD EPYC).", "r²SCAN+rVV10 relaxation of a slab in our DFT code, 7 runs (77 to 173 atoms): 47 to 731 s each on 16 vCPUs (AMD EPYC, Intel Xeon).", "r²SCAN+rVV10 single point of a slab in our DFT code, 7 runs (77 to 173 atoms): 76 to 442 s each on 16 vCPUs (AMD EPYC)."]}